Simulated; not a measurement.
{"material": "amorphous Si₄₉Y₃₇La₁₄ oxide", "family": "silicate, aluminate and oxynitride glasses", "design": {"Al": 0, "Mg": 0, "Sr": 0, "La": 14, "Y": 37, "Sc": 0, "Ta": 0, "Ti": 0, "nitrogen": 0}, "nominal_atomic_percent": {"Si": 17.85, "Y": 13.48, "La": 5.1, "O": 63.57}, "method": "One small cell of this glass, which a learned potential quenched from the melt. r²SCAN in the DFT code relaxed the atoms without spin, in a cell whose volume the potential had set, and HSE06 was run on the result. A gap lies between a cell's highest filled and lowest empty levels at Γ, so tail and defect states count. The formation energy is from the elements' crystals and O₂ and N₂ molecules, with no correction. The quench is many orders of magnitude faster than any real melt's, and the glass has no hydrogen or pores, so a deposited film may be denser or lighter. This composition may crystallise or unmix when it is really melted.", "check_against_measurements": "None of these values has been checked against measurements.", "atoms_in_the_cell": {"La": 4, "O": 49, "Si": 14, "Y": 10}, "shows_crystalline_order": false, "formation_energy_ev_per_atom": -3.377, "r2scan_gap_ev": 4.732, "hse06_gap_ev": 5.876, "relaxation": {"converged": true, "steps": 7, "energy_change_ev": -0.094, "largest_force_left_ev_per_angstrom": 0.037}, "structure_from_the_learned_potential": {"cubic_cell_side_angstrom": 10.234, "positions_angstrom": {"La": [[3.876, 7.733, 7.423], [1.791, 1.136, 9.482], [2.759, 4.531, 1.285], [4.594, 9.478, 2.995]], "O": [[0.3, 4.379, 0.994], [6.501, 3.901, 4.538], [2.639, 5.153, 6.964], [2.495, 7.967, 2.217], [5.66, 9.397, 7.079], [1.072, 9.291, 0.264], [5.403, 0.558, 4.946], [1.837, 6.675, 0.019], [0.117, 9.872, 5.929], [4.513, 3.236, 7.792], [0.481, 1.161, 1.928], [6.845, 6.434, 9.955], [2.851, 1.97, 1.145], [1.221, 7.643, 7.248], [9.29, 6.353, 9.79], [7.243, 4.948, 7.357], [6.226, 8.478, 4.465], [9.852, 3.986, 7.781], [10.191, 7.625, 1.844], [8.019, 8.86, 9.944], [7.838, 10.116, 5.89], [1.628, 2.967, 3.161], [2.716, 9.447, 6.166], [3.956, 2.897, 4.859], [7.919, 6.338, 5.21], [2.681, 0.451, 3.406], [9.814, 1.714, 9.375], [9.061, 9.483, 3.596], [2.171, 2.569, 6.886], [4.506, 4.651, 3.07], [1.762, 5.733, 3.451], [5.497, 2.22, 2.673], [5.613, 6.647, 6.395], [8.01, 1.641, 1.831], [8.438, 5.277, 2.11], [9.912, 4.385, 4.582], [3.766, 7.335, 4.399], [7.963, 7.405, 7.721], [6.018, 0.018, 1.314], [1.145, 7.858, 4.625], [3.799, 0.413, 8.548], [4.872, 8.081, 9.618], [5.41, 7.209, 1.912], [7.701, 2.484, 7.897], [6.064, 2.141, 10.226], [9.203, 1.755, 4.675], [8.332, 3.943, 9.958], [4.624, 5.412, 10.185], [2.246, 3.903, 9.186]], "Si": [[5.135, 3.337, 3.836], [6.43, 1.606, 1.484], [1.336, 7.871, 0.996], [2.981, 3.726, 7.752], [5.347, 6.832, 0.344], [1.988, 1.526, 2.461], [2.352, 7.213, 3.683], [7.187, 6.396, 6.677], [6.342, 9.629, 5.599], [9.122, 5.073, 0.66], [1.256, 8.751, 6.044], [8.036, 7.38, 9.349], [9.013, 2.942, 8.748], [9.13, 0.139, 4.932]], "Y": [[6.152, 3.997, 9.029], [5.795, 10.172, 9.26], [1.907, 4.009, 5.01], [9.567, 2.959, 2.764], [3.868, 1.151, 6.382], [9.249, 9.814, 1.443], [9.588, 6.453, 3.699], [8.267, 3.531, 5.916], [5.768, 6.316, 4.007], [0.908, 5.751, 8.449]]}}, "structure_relaxed_by_dft": {"cubic_cell_side_angstrom": 10.234, "positions_angstrom": {"La": [[3.88, 7.682, 7.38], [1.801, 1.126, 9.476], [2.756, 4.507, 1.274], [4.6, 9.484, 2.935]], "O": [[0.296, 4.395, 0.987], [6.504, 3.925, 4.533], [2.642, 5.173, 6.992], [2.5, 7.985, 2.235], [5.577, 9.406, 7.008], [1.109, 9.281, 0.273], [5.401, 0.559, 4.873], [1.841, 6.656, 0.046], [0.082, 9.847, 5.945], [4.556, 3.308, 7.752], [0.496, 1.122, 2.016], [6.823, 6.424, 9.919], [2.852, 1.928, 1.172], [1.156, 7.583, 7.231], [9.281, 6.348, 9.797], [7.308, 4.951, 7.354], [6.22, 8.469, 4.419], [9.87, 3.946, 7.828], [10.189, 7.618, 1.844], [8.026, 8.843, 9.963], [7.8, 10.099, 5.88], [1.637, 2.986, 3.156], [2.663, 9.414, 6.24], [3.975, 2.907, 4.851], [7.949, 6.365, 5.207], [2.727, 0.51, 3.504], [9.812, 1.716, 9.454], [9.041, 9.462, 3.597], [2.203, 2.595, 6.866], [4.497, 4.661, 3.062], [1.745, 5.747, 3.428], [5.52, 2.249, 2.658], [5.641, 6.613, 6.375], [8.015, 1.64, 1.829], [8.419, 5.291, 2.116], [9.92, 4.383, 4.601], [3.748, 7.315, 4.441], [7.941, 7.435, 7.719], [6.008, 0.047, 1.27], [1.136, 7.866, 4.617], [3.843, 0.53, 8.531], [4.862, 8.113, 9.614], [5.424, 7.212, 1.891], [7.718, 2.46, 7.907], [6.059, 2.182, 10.225], [9.184, 1.733, 4.703], [8.315, 3.929, 9.992], [4.595, 5.443, 10.173], [2.281, 3.873, 9.186]], "Si": [[5.147, 3.354, 3.82], [6.439, 1.622, 1.465], [1.335, 7.863, 1.009], [3.015, 3.736, 7.743], [5.337, 6.852, 0.323], [2.006, 1.517, 2.509], [2.349, 7.22, 3.692], [7.22, 6.395, 6.668], [6.305, 9.625, 5.55], [9.104, 5.07, 0.667], [1.212, 8.715, 6.06], [8.03, 7.376, 9.348], [9.009, 2.916, 8.789], [9.104, 0.114, 4.938]], "Y": [[6.155, 4.042, 9.03], [5.786, 10.218, 9.221], [1.946, 4.024, 5.002], [9.582, 2.929, 2.786], [3.844, 1.12, 6.312], [9.255, 9.821, 1.451], [9.595, 6.44, 3.689], [8.27, 3.514, 5.935], [5.775, 6.304, 3.996], [0.9, 5.7, 8.482]]}}, "run_times": ["a learned potential's quench at 7 K/ps in LAMMPS, 4 melts to a run, 4 runs (398 to 401 atoms): 2,541 to 4,513 s each on 4 vCPUs (AMD EPYC, Intel Xeon).", "a learned potential's quench of 6 small cells in LAMMPS (77 atoms): 231 s on 4 vCPUs (AMD EPYC).", "r²SCAN relaxation, 6 runs (77 to 82 atoms): 21 to 130 s each on 16 vCPUs (AMD EPYC, Intel Xeon).", "r²SCAN single point, 6 runs (77 to 82 atoms): 6 to 14 s each on 16 vCPUs (AMD EPYC, Intel Xeon).", "HSE06 single point, 6 runs (77 to 82 atoms): 18 to 39 s each on 16 vCPUs (AMD EPYC, Intel Xeon)."]}